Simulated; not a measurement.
{"reaction": "NbI5 + SiH4 → Nb(SiH3)I4 + HI", "what": "Silylation in the gas: the SiH3 of SiH4 takes the place of I on Nb, and that leaves with its H.", "about": "One reaction of two uncharged molecules in the gas. The first is a precursor for atomic layer or chemical vapour deposition, a fragment of one or the product of its earlier exchanges, and the other a co-reactant, etchant, by-product or radical that it may meet. Such reactions run where doses overlap, and are only analogues of those on a surface. The reaction was listed by rule, so the same pair may react faster in another way, and its molecules may never have been made. Each is taken as a monomer, though some, such as BH3 and many of Al's, dimerise. Formulas show which atoms are joined, and no multiple bonds.", "method": {"program": "PySCF 2.15.1, in Gaussian basis sets with density fitting. Elements beyond Kr have scalar-relativistic core potentials, and lighter ones no relativity.", "search": "The learned potential OrbMol-v2 searched each molecule's shapes, conformers and spins. It sought the path from random guesses with the bonds half made, and by drawing the free molecules together, and followed each saddle down on both sides. Isomers of one complex are taken to interconvert freely.", "structures": "The lowest few forms of each molecule and the lowest path's saddles were relaxed in ωB97X-D3(BJ), in def2-TZVP with def2-SVP on C and H. So were that path's intermediates, and the reactants' complex and the deepest one where the potential binds them by over 34 kJ/mol, in one whole spin. That functional also gave the harmonic vibrations (by finite differences), the dipoles, the Mayer bond orders and the Hirshfeld charges, whose free atoms are spherical, spin-restricted Hartree–Fock ones.", "energies": "Single points on those structures in def2-TZVPD, with no counterpoise correction. ωB97M-V is the main method, and each molecule has the spin that is lowest in it. Open shells are unrestricted, and so is a singlet saddle, pair's complex or molecule with a partly filled d shell, where ωB97X-D3(BJ) finds that lower. Those states were tested for stability only in that functional, from which the others start. The d⁰ molecules of Cr, Ru and Os were tested too, unless a doubt says otherwise, but are taken as open shells only where all four functionals prefer that by 8 kJ/mol or more, since exact exchange favours it. Other singlet molecules are restricted and untested. r²SCAN has no exact exchange, and usually puts barriers too low. Spin–orbit coupling is left out, but for the levels of free O, OH and halogen atoms, which are from separate first-order PBE0 runs in our DFT code.", "CCSD(T)": "On restricted Hartree–Fock orbitals with a frozen core, in def2-TZVPP, plus MP2's change on going to def2-QZVPP. It isn't extrapolated to a complete basis. Transition metals' outer s and p shells, and the d shells of Ga to Br and In to I, are correlated in these valence bases with no counterpoise correction, which overbinds their saddles and complexes (by up to 26 kJ/mol, or 39%, in a few tests in MP2).", "thermal_terms": "Ideal gases at 1 bar, of rigid rotors with unscaled harmonic vibrations, each in one conformer. The entropy of modes under about 100 cm⁻¹ is damped by Grimme's formula. All the methods share these terms.", "rates": "Transition-state theory from the free reactants over each saddle, with Eckart's tunnelling. That is in series with their meeting, as hard spheres 5 Å across, and with the products' parting, by detailed balance with such a meeting (or for a single product, with its falling apart at kT/h). They're forward rates, in the limit of high pressure, with any complex in a steady state. An error of 10 kJ/mol changes one eightfold at 300 °C. The shared entropies' error can be tenfold too, and isn't in the spread."}, "known_errors": ["Against measurements on small molecules, ωB97M-V missed three of our five marks. Its reaction enthalpies are off by 7 kJ/mol on average (8%) in 27 cases with no transition metal, which passed, and by 20 (24%) in 14 with one, which missed. Its 16 rates of abstraction are off threefold on average, which passed. Its 12 other rates are off twentyfold, and their changes between like cases by 106%, which missed. The worst are its only two of transition metals: Ti(NMe2)4 with NH3 is ten million times too slow, for no known reason, and Fe(CO)4 with H2, which changes spin, 20,000 times too fast. Its 20 activation energies are off by 7 kJ/mol (42%), which missed. In that order CCSD(T), which lacks that Ti case, is off by 6%, 16%, elevenfold, eightfold and 21%. Four more cases have no calculated rate. Nearly all the rates are of silanes and germanes, and none is of Mo, W, Ru, Rh or Ir, nor of an exchange between centres, a silylation, an addition to an oxo or a transfer of O.", "In 47 random cases with a rate, most of them small, a separate search from other random starts gave one over ten times higher in 1 (2%), by 300,000 times, and over ten times lower in 2.", "DFT refines only the potential's lowest saddle for a stage, unless that fails. "], "molecules": {"NbI5": {"spin": "singlet", "reacting_bonds": ["Nb–I 2.60 Å, order 1.27"], "charges_e": ["Nb +0.46"], "dipole_D": 0.14, "symmetry_number": 6}, "SiH4": {"spin": "singlet", "reacting_bonds": ["H–Si 1.48 Å, order 0.96"], "dipole_D": 0.0, "symmetry_number": 12}, "Nb(SiH3)I4": {"spin": "singlet", "reacting_bonds": ["Nb–Si 2.61 Å, order 0.93"], "charges_e": ["Nb +0.41"], "dipole_D": 0.71, "symmetry_number": 2}, "HI": {"spin": "singlet", "reacting_bonds": ["H–I 1.61 Å, order 0.99"], "dipole_D": 0.51, "symmetry_number": 1}}, "reaction_enthalpy_at_298_K_kJ_mol": {"ωB97M-V": 67.1, "PW6B95-D3(BJ)": 83.6, "PBE0-D3(BJ)": 75.8, "r²SCAN-D4": 88.5, "CCSD(T)": 82.2, "range": "21.4 kJ/mol, 27% of their mean size", "signs": "agree"}, "of_which_zero_point_kJ_mol": -2.5, "reaction_entropy_at_298_K_J_mol_K": 9.9, "ωB97M-V_reaction_free_energy_at_1_bar_kJ_mol": {"100 °C": 63.2, "200 °C": 61.8, "300 °C": 60.2, "400 °C": 58.4}, "paths": [{"whole_spin": "singlet", "tries": 192, "path": "The lowest found. A lower one may exist.", "stages": [{"saddle_between": "the reactants' complex and the products' complex, by descents in DFT", "imaginary_mode_cm-1": "51i", "enthalpy_over_the_free_reactants_at_298_K_kJ_mol": {"ωB97M-V": 84.1, "PW6B95-D3(BJ)": 81.1, "PBE0-D3(BJ)": 73.7, "r²SCAN-D4": 90.8, "range": "17.1 kJ/mol, 21% of their mean size", "signs": "agree"}, "of_which_zero_point_kJ_mol": 1.0, "entropy_at_298_K_J_mol_K": -152.9, "parting": ["Nb–I 3.55 Å, order 0.29", "H–Si 2.07 Å, order 0.07"], "forming": ["Nb–Si 2.64 Å, order 0.89", "H–I 1.67 Å, order 0.75"], "charge_on_the_first_reactants_atoms_e": 0.1, "structure_Å": "Nb 0.00 0.00 0.00; I -1.61 -1.08 -2.97; I -0.39 2.38 -1.02; I 1.12 0.77 2.18; I 1.04 -2.40 -0.07; I -2.43 -0.58 0.71; Si 1.72 0.12 -2.00; H 2.75 0.62 -1.03; H 1.53 1.12 -3.07; H -0.23 -0.52 -2.23; H 2.21 -1.13 -2.62"}]}], "rates": {"°C": [100, 200, 300, 400], "log10_rate_constant_cm3_per_molecule_and_s": {"ωB97M-V": [-26.2, -23.5, -21.7, -20.4], "PW6B95-D3(BJ)": [-25.8, -23.2, -21.4, -20.2], "PBE0-D3(BJ)": [-24.7, -22.3, -20.8, -19.6], "r²SCAN-D4": [-27.1, -24.2, -22.3, -20.9], "range": [2.4, 1.9, 1.5, 1.3]}, "ωB97M-V_log10_chance_per_collision": [-16.8, -14.1, -12.4, -11.1], "ωB97M-V_limited_at_300_°C_by": "a saddle", "ωB97M-V_tunnelling_factor_at_the_highest_saddle": [1.0, 1.0, 1.0, 1.0]}, "run_times": ["search over shapes, conformers and spins, with the learned potential OrbMol-v2, 4 runs (2 to 9 atoms): 7 to 25 s each on 4 vCPUs (AMD EPYC, Intel Xeon).", "ωB97X-D3(BJ) relaxations and vibrations, and single points in four functionals, in PySCF, 2 runs (6 to 9 atoms): 2,190 to 2,734 s each on 8 vCPUs (AMD EPYC).", "ωB97X-D3(BJ) relaxations and vibrations, and single points in four functionals, in PySCF, 2 runs (2 to 5 atoms): 11 to 24 s each on 4 vCPUs (AMD EPYC).", "search for a reaction's path, with the learned potential OrbMol-v2, 2 runs (11 atoms): 243 to 297 s each on 16 vCPUs (AMD EPYC, Intel Xeon).", "ωB97X-D3(BJ) saddle search and vibrations, and single points in four functionals, in PySCF (11 atoms): 4,202 s on 16 vCPUs (AMD EPYC).", "CCSD(T) in a triple-zeta basis, and MP2 in that and a quadruple-zeta one, in PySCF, 2 runs (6 to 9 atoms): 2,899 to 3,879 s each on 32 vCPUs (AMD EPYC).", "CCSD(T) in a triple-zeta basis, and MP2 in that and a quadruple-zeta one, in PySCF, 2 runs (2 to 5 atoms): 5 to 38 s each on 4 vCPUs (AMD EPYC)."]}